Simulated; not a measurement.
{"title": "Diffusion of Ge through TaSi₂, as an interstitial", "series": ["Ge in silicides, between the sites", "Guests in TaSi₂, between the sites"], "method": "Plane-wave PAW DFT in our DFT code, in a neutral periodic cell of the ideal crystal, of fixed size, at 0 K, with no zero-point energy or spin–orbit coupling. The learned potential PET-OMat-S 1.0 proposed starting structures, and gives none of the values. r²SCAN relaxed them with quicker settings: a 2×2×2 k-mesh, a smearing of 0.2 eV, coarser grids, larger cores for a host's late metals, and plane waves that fade out around 390 eV. r²SCAN's energies are single points at those structures, on a 5×5×5 mesh (interpolated from a coarser one) with that cutoff at 390 eV and a search for lower electronic and magnetic states, and are extrapolated from a smearing of 0.1 eV to none. PBEsol, RPBE and optB86b-vdW gave single points on the coarse mesh, with spin only where r²SCAN has moments and with those structures stretched to each one's own lattice, and take r²SCAN's correction for the mesh. Tantalum has 13 valence electrons.", "search": "The potential found 13 forms and tried 72 paths between them. r²SCAN then made 16 relaxations, screened the saddles that could matter by single points, and made 11 climbing-image elastic bands, from bent starts. No saddle's vibrations were calculated. The search lets the guest push out a host atom that stays near, but adds no other defect to the ideal crystal. This is diffusion through the perfect lattice, while in a real film grain boundaries are often much faster.", "definitions": "The migration barrier is the highest saddle of the lowest path found on which the guest can travel without end, over the defect's lowest form. The highest saddle over the guest's own element is the solution energy plus the barrier. The guest comes from diamond-cubic Ge. A relaxation volume is by how much the defect would swell the crystal at a fixed shape (which the bulk modulus also assumes), and directions are on the conventional cell's three axes.", "known_errors": "Interstitials' barriers in compounds haven't been checked against measurements. In tests, a final mesh 1.6 times as dense moved 9 barriers by 0.01 eV on average (0.4% of their size, and 0.03 eV at most), and 21 vacancies' formation energies by 0.03 eV on average (1.4% of their size, and 0.13 eV at most). Cells of twice the size moved 14 barriers by 0.09 eV on average (3.0% of their size, and 0.39 eV at most), and 12 vacancies' formation energies by 0.07 eV on average (2.3% of their size, and 0.29 eV at most). VASP in our DFT code's place moved 7 barriers by 0.01 eV on average (0.3% of their size, and 0.02 eV at most), and 4 vacancies' formation energies by 0.01 eV on average (0.3% of their size, and 0.02 eV at most). The search can miss a lower path or form. Of 53 routes that a test searched again, twice as hard and with other potentials, 4 ended with a saddle or a resting form over 0.1 eV lower, and 2 with one that much higher, by up to 23% of the barrier. ", "host": {"name": "TaSi₂", "structure": "CrSi₂ type", "space_group": "P6_222 (180)", "r²SCAN lattice constants, Å": [4.777, 4.777, 6.556], "r²SCAN bulk modulus, GPa": 196, "supercell": "162 sites, at least 13.11 Å from their images", "formation energy, eV per atom": {"r²SCAN": -0.46, "PBEsol": -0.58, "RPBE": -0.44, "optB86b-vdW": -0.45}, "r²SCAN mean Bader charges, e": {"Ta": 0.94, "Si": -0.47}, "r²SCAN chemical potentials, in eV from the pure elements'": {"Ta-rich": {"Ta": 0.0, "Si": -0.69}, "Si-rich": {"Ta": -1.38, "Si": 0.0}}}, "values": {"migration barrier, eV": {"r²SCAN": 0.9, "PBEsol": 0.79, "RPBE": 0.81, "optB86b-vdW": 0.83}, "solution energy, eV": {"r²SCAN": 4.73, "PBEsol": 4.57, "RPBE": 4.6, "optB86b-vdW": 4.5}, "highest saddle over the guest's own element, eV": {"r²SCAN": 5.63, "PBEsol": 5.37, "RPBE": 5.4, "optB86b-vdW": 5.33}, "directions": "That barrier is for travel along [0 0 1] or any equivalent.", "migration barrier in all three dimensions, eV": {"r²SCAN": 1.31, "PBEsol": 1.17, "RPBE": 1.2, "optB86b-vdW": 1.21}, "with the guest never resting on a host atom's site": {"lowest such form over the lowest of all, eV": {"r²SCAN": 0.4, "PBEsol": 0.43, "RPBE": 0.47, "optB86b-vdW": 0.45}, "migration barrier from that form, eV": {"r²SCAN": 1.75, "PBEsol": 1.59, "RPBE": 1.5, "optB86b-vdW": 1.57}}, "agreement": "r²SCAN, PBEsol, RPBE and optB86b-vdW put the migration barrier from 0.79 to 0.90 eV, a spread of 12% of r²SCAN's value."}, "rates": {"about": "Each is log₁₀ of a rate in s⁻¹, as ν exp(−E/kT) with that functional's energy. ν is 3.5 THz, the frequency in a sine-shaped well of the limiting hop's r²SCAN height, length and mass. That leaves out the entropy and the number of equivalent hops, which can add two or more decades, and an error of 0.1 eV is 0.75 decades at 400 °C.", "one interstitial's passages over the highest saddle": {"100 °C": {"r²SCAN": 0.4, "PBEsol": 1.8, "RPBE": 1.7, "optB86b-vdW": 1.4}, "400 °C": {"r²SCAN": 5.8, "PBEsol": 6.6, "RPBE": 6.5, "optB86b-vdW": 6.4}, "800 °C": {"r²SCAN": 8.3, "PBEsol": 8.8, "RPBE": 8.8, "optB86b-vdW": 8.7}}}, "the lowest form, in r²SCAN": {"form": "The guest is on a site of Si, 0.07 Å from its centre. An atom of Si (3.6 Å from the guest) lies off the sites, 2.21 Å from an atom of Si.", "guest's nearest atoms' distances, Å": {"Si": [2.47, 2.55, 2.69, 2.81, 2.92, 3.17], "Ta": [2.6, 2.63, 2.71, 2.82, 2.83]}, "guest's moment, μB": 0.0, "relaxation volume, Å³": 20.2, "atoms around the guest (x y z from it, Å)": "Si 0.95 -1.10 1.99; Si 0.04 1.31 -2.19; Ta -0.02 -1.47 -2.15; Ta -1.24 0.60 2.24; Si 2.39 1.24 -0.03; Ta -0.05 2.71 0.00; Si -2.50 1.28 0.06; Ta 2.42 -1.45 0.00; Ta -2.43 -1.46 0.04; Si -0.11 -2.92 0.02; Si 2.31 -0.05 -2.17; Si -2.48 -0.04 -2.14; Si 1.49 2.34 1.93; Si -1.28 -2.25 2.25"}, "the highest saddle, in r²SCAN": {"on a hop in which": "the guest moves 1.44 Å and an atom of Si moves 1.29 Å", "guest's nearest atoms' distances, Å": {"Si": [2.29, 2.3, 2.36, 2.52], "Ta": [2.51, 2.55, 2.74]}, "guest's moment, μB": 0.0, "relaxation volume, Å³": 20.0, "atoms around the guest (x y z from it, Å)": "Si 1.75 -0.29 -1.45; Si -0.80 1.20 1.79; Si -1.89 -1.18 -0.78; Ta -1.76 1.64 -0.70; Si -0.45 -1.91 1.58; Ta 1.98 -0.49 1.53; Ta 0.69 -2.55 -0.70; Si 0.77 3.00 -0.67; Ta -2.88 -0.44 1.54; Si -1.64 0.23 -2.87; Si 0.50 -1.23 -3.08; Ta 0.72 1.59 -2.88; Si 1.91 2.34 1.50"}, "path": {"about": "Energies here are r²SCAN's with the quicker settings, over form A, which is the lowest with the final ones. These hops can be repeated without end, and each round advances the guest by 2.19 Å along [0 0 1] on average.", "forms": {"A": {"energy, eV": 0.0, "form": "The guest is on a site of Si, 0.07 Å from its centre. An atom of Si (3.6 Å from the guest) lies off the sites, 2.21 Å from an atom of Si."}, "B": {"energy, eV": 0.21, "form": "The guest is on a site of Si, 0.46 Å from its centre. An atom of Si (2.3 Å from the guest) lies off the sites, 2.21 Å from an atom of Si."}, "C": {"energy, eV": 0.36, "form": "The guest is on a site of Si, 0.02 Å from its centre. An atom of Si (4.3 Å from the guest) lies off the sites, 2.21 Å from an atom of Si."}, "D": {"energy, eV": 0.38, "form": "The guest is on a site of Si, 0.04 Å from its centre. An atom of Si (3.8 Å from the guest) lies off the sites, 2.2 Å from an atom of Si."}, "E": {"energy, eV": 0.61, "form": "The guest is on a site of Si, 0.4 Å from its centre. An atom of Si (2.3 Å from the guest) lies off the sites, 2.19 Å from an atom of Si."}, "F": {"energy, eV": 0.41, "form": "The guest lies off the sites, 1.7 Å from the nearest."}}, "hops": [{"from": "B", "to": "C", "in which": "an atom of Si moves 1.29 Å and an atom of Si moves 1.15 Å", "top, eV": 0.54}, {"from": "C", "to": "D", "in which": "an atom of Si moves 1.56 Å and an atom of Si moves 1.53 Å", "top, eV": 0.49}, {"from": "D", "to": "A", "in which": "an atom of Si moves 1.36 Å and an atom of Si moves 1.21 Å", "top, eV": 0.51}, {"from": "A", "to": "E", "in which": "an atom of Si moves 1.37 Å and an atom of Si moves 1.27 Å", "top, eV": 0.71}, {"from": "E", "to": "F", "in which": "the guest moves 1.44 Å and an atom of Si moves 1.29 Å", "top, eV": 0.9}, {"from": "F", "to": "E", "in which": "the guest moves 1.44 Å and an atom of Si moves 1.29 Å", "top, eV": 0.9}, {"from": "E", "to": "A", "in which": "an atom of Si moves 1.37 Å and an atom of Si moves 1.27 Å", "top, eV": 0.71}, {"from": "A", "to": "D", "in which": "an atom of Si moves 1.36 Å and an atom of Si moves 1.21 Å", "top, eV": 0.51}, {"from": "D", "to": "D", "in which": "an atom of Si moves 1.43 Å and an atom of Si moves 1.43 Å", "top, eV": 0.4}, {"from": "D", "to": "C", "in which": "an atom of Si moves 1.56 Å and an atom of Si moves 1.53 Å", "top, eV": 0.49}, {"from": "C", "to": "B", "in which": "an atom of Si moves 1.29 Å and an atom of Si moves 1.15 Å", "top, eV": 0.54}]}, "run_times": ["r²SCAN relaxation of the perfect supercell, in our DFT code (162 atoms): 145 s on 16 vCPUs (AMD EPYC).", "r²SCAN single points at the full cutoff, on the fine mesh with a search for lower electronic states, and on the coarse mesh, in our DFT code, 7 runs (162 to 163 atoms): 361 to 721 s each on 32 vCPUs (AMD EPYC, Intel Xeon).", "single points in PBEsol, RPBE, optB86b-vdW, in our DFT code, 2 runs (162 to 163 atoms): 196 to 3,156 s each on 8 vCPUs (AMD EPYC, Intel Xeon).", "relaxations of a reference crystal or molecule in each functional, in our DFT code, 8 runs (1 to 9 atoms): 5 to 43 s each on 8 vCPUs (AMD EPYC).", "a search for forms and paths with the learned potential PET-OMat-S 1.0, which only proposes structures (163 atoms): 1,111 s on 8 vCPUs (AMD EPYC).", "a stretch of the search for the lowest path, which is many r²SCAN relaxations and elastic bands, in our DFT code, 4 runs (163 atoms): 2,175 to 3,276 s each on 16 vCPUs (AMD EPYC, Intel Xeon)."]}